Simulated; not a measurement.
{"formula": "La4NiAl12", "space_group": "Im-3m", "property": "Bader charges", "method": {"name": "r²SCAN, with Bader's analysis of the density", "program": "our DFT code", "known_error": "In our tests on over 100 crystals, our DFT code's and VASP's mean charges of an element differed by 0.01 e in the median, and by about 0.3 e at most, in perchlorates, where our DFT code's match a calculation with all the electrons."}, "notes": ["Sites are numbered by element in the order of the structure's list, and are given only where an element's atoms differ by 0.05 e or more.", "A Bader charge is not an oxidation state: in a salt it's usually smaller, and in an alloy it also counts how the atoms share the space.", "Our own script averages the atoms' charges, and gives any maximum of the density on a bond between two like atoms of a non-metal or metalloid to those atoms.", "Electrons between the atoms, as in an electride, count as an atom's unless the density has a maximum there."], "values": {"mean_charges_e": {"La": 1.02, "Ni": -1.93, "Al": -0.18}, "charges_of_unlike_sites_e": {"Al1": -0.31, "Al2": -0.05}, "mean_basin_volumes_Å3": {"La": 22.4, "Ni": 24.6, "Al": 19.8}}, "structure": {"cell": {"a": 8.888}, "sites": [["La", "8c", 0.25, 0.25, 0.25], ["Ni", "2a", 0, 0, 0], ["Al", "12d", 0.25, 0, 0.5], ["Al", "12e", 0.285, 0, 0]], "relaxed_in": "r²SCAN", "starting_structure": "a guess, made by putting other elements into a known structure and scaling its cell"}, "ground_state": {"method": "r²SCAN", "program": "our DFT code", "energy_above_hull_meV_per_atom": 114, "magnetic_order": "none"}, "run_times": {"this_property": ["Our DFT code, r²SCAN single point with Bader charges (17 atoms, 7×7×7 k-mesh): 31 s on 4 vCPUs (AMD EPYC)."]}}